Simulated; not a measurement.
{"series": "Selective deposition: MoO₂Cl₂ [dichlorodioxomolybdenum] on a layer of ethanedithiol [1,2-ethanedithiol] on each surface", "what_changes": "the surface", "about": "These values are gathered from the members' own records, and the series may have further members that aren't given here. A pair of members is compared in the methods that have both. The methods disagree on it if two put it in opposite orders, each by more than any stated margin, and it's otherwise too close to tell if one is within that margin. Signs are counted likewise. A percentage is null where the mean size is within the margin. Agreement between methods doesn't show that they're right.", "quantities": [{"quantity": "the whole precursor's adsorption energy on the full layer, in eV", "methods_and_checks": ["Plane-wave PAW DFT on slabs in the DFT code. Learned potentials proposed the structures, r²SCAN+rVV10 converged them, and any other method is a single point on those. Energies have no zero-point terms. Each member has the fastest of its searched reactions, by transition-state theory at 250 °C and 10 Pa, so the sort can change along the series. A product can fall back until its by-product leaves, or until a further step uses it up, which is assumed to take a second. An H atom that splits off an arriving molecule on a metal is assumed not to return. The layer is one packing in a small periodic cell, on an ideal slab, and a missing molecule repeats in every cell. A real layer has a range of gaps, and boundaries and dirt, and can spread aside to make room. A co-reactant can also change it, as by hydrolysing a silane's remaining ligands. So these numbers don't say whether a real film grows. No barrier in a layer has been checked against a measurement. Forty cases on layers were searched again, from another seed and with twice the effort. In r²SCAN+rVV10, 76 bound states moved by 0.06 eV on average (5% of the binding), and three were lower by 0.2 to 0.9 eV. 126 reactions' tops moved by 0.15 eV (13% of their mean distance from the gas's level): 12 were lower by 0.2 to 1.3 eV, and 14 higher by 0.2 to 1.0. So the fastest rate at 250 °C moved over a hundredfold on 17 of 75 faces. Both searches share their potentials and their rules for sites, and can miss the same path. These are calculated steps on ideal slabs, and no forecast of whether or where a film grows, even where the methods agree. A rule that we built on such steps called 22 of 50 published cases of selective deposition rightly (44%), where always saying “no selectivity” gets 25."], "members": [{"member": "amorphous Al₂O₃ with 7.2 OH per nm²", "r²SCAN+rVV10": -1.09, "rev-vdW-DF2": -0.9, "optB88-vdW": -1.1, "HSE06-D3(BJ)": -1.32, "ωB97M-V": -1.11}, {"member": "amorphous Si₃N₄ with 4.3 NH₂ and 4.3 NH per nm²", "r²SCAN+rVV10": -0.7, "rev-vdW-DF2": -0.54, "optB88-vdW": -0.7, "HSE06-D3(BJ)": -0.76, "ωB97M-V": -0.75}, {"member": "bare TiN(100)", "r²SCAN+rVV10": -2.28, "rev-vdW-DF2": -1.7, "optB88-vdW": -1.96}], "agreement": {"margin": 0.1, "all methods": {"on_each_member's_sign": {"agree": 3, "disagree": 0}, "on_each_pair's_order": {"agree": 3, "disagree": 0}}, "rev-vdW-DF2 against r²SCAN+rVV10": {"on_each_member's_sign": {"agree": 3, "disagree": 0}, "on_each_pair's_order": {"agree": 3, "disagree": 0}, "mean_difference": 0.31, "mean_absolute_difference_as_percent_of_the_mean_size": 22.9, "mean_absolute_difference_in_changes_between_members_as_percent_of_their_mean_size": 26.6}, "optB88-vdW against r²SCAN+rVV10": {"on_each_member's_sign": {"agree": 3, "disagree": 0}, "on_each_pair's_order": {"agree": 3, "disagree": 0}, "mean_difference": 0.103, "mean_absolute_difference_as_percent_of_the_mean_size": 8.1, "mean_absolute_difference_in_changes_between_members_as_percent_of_their_mean_size": 20.9}, "HSE06-D3(BJ) against r²SCAN+rVV10": {"on_each_member's_sign": {"agree": 2, "disagree": 0}, "on_each_pair's_order": {"agree": 1, "disagree": 0}, "mean_difference": -0.145, "mean_absolute_difference_as_percent_of_the_mean_size": 16.2, "mean_absolute_difference_in_changes_between_members_as_percent_of_their_mean_size": 43.6}, "ωB97M-V against r²SCAN+rVV10": {"on_each_member's_sign": {"agree": 2, "disagree": 0}, "on_each_pair's_order": {"agree": 1, "disagree": 0}, "mean_difference": -0.035, "mean_absolute_difference_as_percent_of_the_mean_size": 3.9, "mean_absolute_difference_in_changes_between_members_as_percent_of_their_mean_size": 7.7}}}, {"quantity": "the energy of the fastest reaction's top on the full layer, from the reactants, in eV", "methods_and_checks": ["Plane-wave PAW DFT on slabs in the DFT code. Learned potentials proposed the structures, r²SCAN+rVV10 converged them, and any other method is a single point on those. Energies have no zero-point terms. Each member has the fastest of its searched reactions, by transition-state theory at 250 °C and 10 Pa, so the sort can change along the series. A product can fall back until its by-product leaves, or until a further step uses it up, which is assumed to take a second. An H atom that splits off an arriving molecule on a metal is assumed not to return. The layer is one packing in a small periodic cell, on an ideal slab, and a missing molecule repeats in every cell. A real layer has a range of gaps, and boundaries and dirt, and can spread aside to make room. A co-reactant can also change it, as by hydrolysing a silane's remaining ligands. So these numbers don't say whether a real film grows. No barrier in a layer has been checked against a measurement. Forty cases on layers were searched again, from another seed and with twice the effort. In r²SCAN+rVV10, 76 bound states moved by 0.06 eV on average (5% of the binding), and three were lower by 0.2 to 0.9 eV. 126 reactions' tops moved by 0.15 eV (13% of their mean distance from the gas's level): 12 were lower by 0.2 to 1.3 eV, and 14 higher by 0.2 to 1.0. So the fastest rate at 250 °C moved over a hundredfold on 17 of 75 faces. Both searches share their potentials and their rules for sites, and can miss the same path. These are calculated steps on ideal slabs, and no forecast of whether or where a film grows, even where the methods agree. A rule that we built on such steps called 22 of 50 published cases of selective deposition rightly (44%), where always saying “no selectivity” gets 25."], "members": [{"member": "amorphous Al₂O₃ with 7.2 OH per nm²", "note": "[C₂H₅S₂]* + MoO₂Cl₂ → Cl* + [C₂H₅S₂]MoO₂Cl, where the inhibitor's group is in square brackets. Somewhere on its path other bonds changed too, or an inhibitor was pushed up.", "r²SCAN+rVV10": -0.59, "rev-vdW-DF2": -0.45, "optB88-vdW": -0.64, "HSE06-D3(BJ)": -0.8, "ωB97M-V": -0.59}, {"member": "amorphous Si₃N₄ with 4.3 NH₂ and 4.3 NH per nm²", "note": "[C₂H₄S₂]H* + MoO₂Cl₂ → [C₂H₄S₂]MoO₂Cl* + HCl, where the inhibitor's group is in square brackets.", "r²SCAN+rVV10": 0.18, "rev-vdW-DF2": 0.29, "optB88-vdW": 0.16, "HSE06-D3(BJ)": 0.14, "ωB97M-V": 0.34}, {"member": "bare TiN(100)", "note": "[C₂H₄S₂]H* + MoO₂Cl₂ → [C₂H₄S₂]MoO₂Cl* + HCl, where the inhibitor's group is in square brackets.", "r²SCAN+rVV10": -1.45, "rev-vdW-DF2": -0.91, "optB88-vdW": -1.09}], "agreement": {"margin": 0.1, "all methods": {"on_each_member's_sign": {"agree": 3, "disagree": 0}, "on_each_pair's_order": {"agree": 3, "disagree": 0}}, "rev-vdW-DF2 against r²SCAN+rVV10": {"on_each_member's_sign": {"agree": 3, "disagree": 0}, "on_each_pair's_order": {"agree": 3, "disagree": 0}, "mean_difference": 0.263, "mean_absolute_difference_as_percent_of_the_mean_size": 35.6, "mean_absolute_difference_in_changes_between_members_as_percent_of_their_mean_size": 26.4}, "optB88-vdW against r²SCAN+rVV10": {"on_each_member's_sign": {"agree": 3, "disagree": 0}, "on_each_pair's_order": {"agree": 3, "disagree": 0}, "mean_difference": 0.0967, "mean_absolute_difference_as_percent_of_the_mean_size": 19.4, "mean_absolute_difference_in_changes_between_members_as_percent_of_their_mean_size": 25.2}, "HSE06-D3(BJ) against r²SCAN+rVV10": {"on_each_member's_sign": {"agree": 2, "disagree": 0}, "on_each_pair's_order": {"agree": 1, "disagree": 0}, "mean_difference": -0.125, "mean_absolute_difference_as_percent_of_the_mean_size": 32.5, "mean_absolute_difference_in_changes_between_members_as_percent_of_their_mean_size": 22.1}, "ωB97M-V against r²SCAN+rVV10": {"on_each_member's_sign": {"agree": 2, "disagree": 0}, "on_each_pair's_order": {"agree": 1, "disagree": 0}, "mean_difference": 0.08, "mean_absolute_difference_as_percent_of_the_mean_size": 20.8, "mean_absolute_difference_in_changes_between_members_as_percent_of_their_mean_size": 20.8}}}, {"quantity": "the whole precursor's adsorption energy on the layer with one molecule missing, in eV", "methods_and_checks": ["Plane-wave PAW DFT on slabs in the DFT code. Learned potentials proposed the structures, r²SCAN+rVV10 converged them, and any other method is a single point on those. Energies have no zero-point terms. Each member has the fastest of its searched reactions, by transition-state theory at 250 °C and 10 Pa, so the sort can change along the series. A product can fall back until its by-product leaves, or until a further step uses it up, which is assumed to take a second. An H atom that splits off an arriving molecule on a metal is assumed not to return. The layer is one packing in a small periodic cell, on an ideal slab, and a missing molecule repeats in every cell. A real layer has a range of gaps, and boundaries and dirt, and can spread aside to make room. A co-reactant can also change it, as by hydrolysing a silane's remaining ligands. So these numbers don't say whether a real film grows. No barrier in a layer has been checked against a measurement. Forty cases on layers were searched again, from another seed and with twice the effort. In r²SCAN+rVV10, 76 bound states moved by 0.06 eV on average (5% of the binding), and three were lower by 0.2 to 0.9 eV. 126 reactions' tops moved by 0.15 eV (13% of their mean distance from the gas's level): 12 were lower by 0.2 to 1.3 eV, and 14 higher by 0.2 to 1.0. So the fastest rate at 250 °C moved over a hundredfold on 17 of 75 faces. Both searches share their potentials and their rules for sites, and can miss the same path. These are calculated steps on ideal slabs, and no forecast of whether or where a film grows, even where the methods agree. A rule that we built on such steps called 22 of 50 published cases of selective deposition rightly (44%), where always saying “no selectivity” gets 25."], "members": [{"member": "amorphous Al₂O₃ with 7.2 OH per nm²", "r²SCAN+rVV10": -1.46, "rev-vdW-DF2": -1.31, "optB88-vdW": -1.51, "HSE06-D3(BJ)": -1.63, "ωB97M-V": -1.41}, {"member": "amorphous Si₃N₄ with 4.3 NH₂ and 4.3 NH per nm²", "r²SCAN+rVV10": -0.84, "rev-vdW-DF2": -0.68, "optB88-vdW": -0.89, "HSE06-D3(BJ)": -1.09, "ωB97M-V": -0.96}, {"member": "bare TiN(100)", "r²SCAN+rVV10": -3.37, "rev-vdW-DF2": -2.56, "optB88-vdW": -2.85}], "agreement": {"margin": 0.1, "all methods": {"on_each_member's_sign": {"agree": 3, "disagree": 0}, "on_each_pair's_order": {"agree": 3, "disagree": 0}}, "rev-vdW-DF2 against r²SCAN+rVV10": {"on_each_member's_sign": {"agree": 3, "disagree": 0}, "on_each_pair's_order": {"agree": 3, "disagree": 0}, "mean_difference": 0.373, "mean_absolute_difference_as_percent_of_the_mean_size": 19.8, "mean_absolute_difference_in_changes_between_members_as_percent_of_their_mean_size": 26.1}, "optB88-vdW against r²SCAN+rVV10": {"on_each_member's_sign": {"agree": 3, "disagree": 0}, "on_each_pair's_order": {"agree": 3, "disagree": 0}, "mean_difference": 0.14, "mean_absolute_difference_as_percent_of_the_mean_size": 10.9, "mean_absolute_difference_in_changes_between_members_as_percent_of_their_mean_size": 22.5}, "HSE06-D3(BJ) against r²SCAN+rVV10": {"on_each_member's_sign": {"agree": 2, "disagree": 0}, "on_each_pair's_order": {"agree": 1, "disagree": 0}, "mean_difference": -0.21, "mean_absolute_difference_as_percent_of_the_mean_size": 18.3, "mean_absolute_difference_in_changes_between_members_as_percent_of_their_mean_size": 12.9}, "ωB97M-V against r²SCAN+rVV10": {"on_each_member's_sign": {"agree": 2, "disagree": 0}, "on_each_pair's_order": {"agree": 1, "disagree": 0}, "mean_difference": -0.035, "mean_absolute_difference_as_percent_of_the_mean_size": 7.4, "mean_absolute_difference_in_changes_between_members_as_percent_of_their_mean_size": 27.4}}}, {"quantity": "the energy of the fastest reaction's top on the layer with one molecule missing, from the reactants, in eV", "methods_and_checks": ["Plane-wave PAW DFT on slabs in the DFT code. Learned potentials proposed the structures, r²SCAN+rVV10 converged them, and any other method is a single point on those. Energies have no zero-point terms. Each member has the fastest of its searched reactions, by transition-state theory at 250 °C and 10 Pa, so the sort can change along the series. A product can fall back until its by-product leaves, or until a further step uses it up, which is assumed to take a second. An H atom that splits off an arriving molecule on a metal is assumed not to return. The layer is one packing in a small periodic cell, on an ideal slab, and a missing molecule repeats in every cell. A real layer has a range of gaps, and boundaries and dirt, and can spread aside to make room. A co-reactant can also change it, as by hydrolysing a silane's remaining ligands. So these numbers don't say whether a real film grows. No barrier in a layer has been checked against a measurement. Forty cases on layers were searched again, from another seed and with twice the effort. In r²SCAN+rVV10, 76 bound states moved by 0.06 eV on average (5% of the binding), and three were lower by 0.2 to 0.9 eV. 126 reactions' tops moved by 0.15 eV (13% of their mean distance from the gas's level): 12 were lower by 0.2 to 1.3 eV, and 14 higher by 0.2 to 1.0. So the fastest rate at 250 °C moved over a hundredfold on 17 of 75 faces. Both searches share their potentials and their rules for sites, and can miss the same path. These are calculated steps on ideal slabs, and no forecast of whether or where a film grows, even where the methods agree. A rule that we built on such steps called 22 of 50 published cases of selective deposition rightly (44%), where always saying “no selectivity” gets 25."], "members": [{"member": "amorphous Al₂O₃ with 7.2 OH per nm²", "note": "[C₂H₅S₂]* + MoO₂Cl₂ → Cl* + [C₂H₅S₂]MoO₂Cl, where the inhibitor's group is in square brackets. Somewhere on its path other bonds changed too, or an inhibitor was pushed up.", "r²SCAN+rVV10": -0.7, "rev-vdW-DF2": -0.6, "optB88-vdW": -0.78, "HSE06-D3(BJ)": -0.94, "ωB97M-V": -0.7}, {"member": "amorphous Si₃N₄ with 4.3 NH₂ and 4.3 NH per nm²", "note": "[C₂H₄S₂]H* + MoO₂Cl₂ → [C₂H₄S₂]MoO₂Cl* + HCl, where the inhibitor's group is in square brackets.", "r²SCAN+rVV10": 0.09, "rev-vdW-DF2": 0.19, "optB88-vdW": 0.06, "HSE06-D3(BJ)": 0.02, "ωB97M-V": 0.22}, {"member": "bare TiN(100)", "note": "MoO₂Cl₂ → MoO₂Cl* + Cl*. Somewhere on its path other bonds changed too, or an inhibitor was pushed up.", "r²SCAN+rVV10": -2.38, "rev-vdW-DF2": -1.84, "optB88-vdW": -2.13}], "agreement": {"margin": 0.1, "all methods": {"on_each_member's_sign": {"agree": 2, "disagree": 0, "too_close_to_tell": 1}, "on_each_pair's_order": {"agree": 3, "disagree": 0}}, "rev-vdW-DF2 against r²SCAN+rVV10": {"on_each_member's_sign": {"agree": 2, "disagree": 0, "too_close_to_tell": 1}, "on_each_pair's_order": {"agree": 3, "disagree": 0}, "mean_difference": 0.247, "mean_absolute_difference_as_percent_of_the_mean_size": 23.3, "mean_absolute_difference_in_changes_between_members_as_percent_of_their_mean_size": 17.8}, "optB88-vdW against r²SCAN+rVV10": {"on_each_member's_sign": {"agree": 2, "disagree": 0, "too_close_to_tell": 1}, "on_each_pair's_order": {"agree": 3, "disagree": 0}, "mean_difference": 0.0467, "mean_absolute_difference_as_percent_of_the_mean_size": 11.4, "mean_absolute_difference_in_changes_between_members_as_percent_of_their_mean_size": 13.4}, "HSE06-D3(BJ) against r²SCAN+rVV10": {"on_each_member's_sign": {"agree": 1, "disagree": 0, "too_close_to_tell": 1}, "on_each_pair's_order": {"agree": 1, "disagree": 0}, "mean_difference": -0.155, "mean_absolute_difference_as_percent_of_the_mean_size": 39.2, "mean_absolute_difference_in_changes_between_members_as_percent_of_their_mean_size": 21.5}, "ωB97M-V against r²SCAN+rVV10": {"on_each_member's_sign": {"agree": 1, "disagree": 0, "too_close_to_tell": 1}, "on_each_pair's_order": {"agree": 1, "disagree": 0}, "mean_difference": 0.065, "mean_absolute_difference_as_percent_of_the_mean_size": 16.5, "mean_absolute_difference_in_changes_between_members_as_percent_of_their_mean_size": 16.5}}}]}